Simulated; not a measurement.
{"series": "Adsorption of aniline on metals with adsorbed O, beyond DFT", "what_changes": "the metal, with its usual cover of O", "about": "These values are gathered from the members' own records, and the series may have further members that aren't given here. A pair of members is compared in the methods that have both. The methods disagree on it if two put it in opposite orders, each by more than any stated margin, and it's otherwise too close to tell if one is within that margin. Signs are counted likewise. A percentage is null where the mean size is within the margin. Agreement between methods doesn't show that they're right.", "quantities": [{"quantity": "adsorption energy, in eV", "methods_and_checks": ["Plane-wave PAW DFT, with one adsorbate in a periodic slab's cell. A learned potential proposed the poses, r²SCAN+rVV10 relaxed the best, and the other functionals took its lowest structure, which they relaxed again on metals and left as it was elsewhere, so another form may be lower in them. Each value is for the lowest structure found in which the adsorbate stays whole, counted from the clean slab and the free adsorbate, and is negative for binding. A member that reacted in every start, or in effect in its lowest structure, is missing. Reactions weren't searched for and no barrier was calculated, so a member with no remark on a lower product may be only metastable too. Members can also differ in their cell, as each one's coverage shows, and unlike surfaces in their slab's thickness and in how fully they're ended. The methods beyond DFT are single points on r²SCAN+rVV10's structures. The RPA takes the whole slab and PBEsol's orbitals, and rSE adds renormalised single excitations. A CCSD(T)-corrected value is RPA+rSE's on the slab, or failing that r²SCAN+rVV10's, plus CCSD(T)'s difference from it on a capped cluster."], "members": [{"member": "Mo(110), with half a layer of O in threefold hollows (2×1)", "note": "0.9 per nm²; N bonded to the surface's Mo at 2.40 Å; in r²SCAN+rVV10 its class is unchecked against measurements; in RPA its class is unchecked against measurements", "RPA": -1.29, "r²SCAN+rVV10": -1.38, "rev-vdW-DF2": -1.22, "vdW-DF2": -1.03}, {"member": "Ru(0001), with a quarter layer of O in hcp hollows (2×2)", "note": "1.0 per nm²; N bonded to the surface's Ru at 2.23 Å, hydrogen-bonded; in r²SCAN+rVV10 its class is unchecked against measurements; in RPA its class is unchecked against measurements", "RPA": -1.59, "r²SCAN+rVV10": -1.77, "rev-vdW-DF2": -1.56, "vdW-DF2": -1.25}], "agreement": {"margin": 0.05, "all methods": {"on_each_member's_sign": {"agree": 2, "disagree": 0}, "on_each_pair's_order": {"agree": 1, "disagree": 0}}, "r²SCAN+rVV10 against RPA": {"on_each_member's_sign": {"agree": 2, "disagree": 0}, "on_each_pair's_order": {"agree": 1, "disagree": 0}, "mean_difference": -0.135, "mean_absolute_difference_as_percent_of_the_mean_size": 9.4, "mean_absolute_difference_in_changes_between_members_as_percent_of_their_mean_size": 30.0}, "rev-vdW-DF2 against RPA": {"on_each_member's_sign": {"agree": 2, "disagree": 0}, "on_each_pair's_order": {"agree": 1, "disagree": 0}, "mean_difference": 0.05, "mean_absolute_difference_as_percent_of_the_mean_size": 3.5, "mean_absolute_difference_in_changes_between_members_as_percent_of_their_mean_size": 13.3}, "vdW-DF2 against RPA": {"on_each_member's_sign": {"agree": 2, "disagree": 0}, "on_each_pair's_order": {"agree": 1, "disagree": 0}, "mean_difference": 0.3, "mean_absolute_difference_as_percent_of_the_mean_size": 20.8, "mean_absolute_difference_in_changes_between_members_as_percent_of_their_mean_size": 26.7}}}]}